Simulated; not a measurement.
{"formula": "Mg6Ir7Al16", "space_group": "Fm-3m", "property": "orbital make-up of the electronic states", "method": {"name": "r²SCAN, with Löwdin's projections of the states", "program": "our DFT code", "known_error": "In our tests on 61 crystals, our DFT code and VASP agreed within 0.05 eV on a centre and 1 point on a share nine times in ten, but another choice of orbitals often changes a share by 10 to 60% of itself, and typically moves a centre by 0.1 eV, or by 0.3 for an early metal's d and 0.7 for a metal's p."}, "notes": ["Our DFT code projects the states on free atoms' orbitals, made orthogonal by Löwdin's method, and our own script averages over energy, so counts and shares are approximate.", "A shell's centre is the mean energy of the middle 80% of its filled states, over all its element's atoms, and its marks are the means around their 10% and 90% points. Its count includes its share of the bonds, so a formally empty shell has one too.", "Energies are from the Fermi level, and states are counted down to −12 eV, or −17 for Al 3p. A shell may have gaps between its marks, so its centre is a mean and needn't be a level. Weight in a distant band can pull a mark far out, and the centre too.", "Densities of states are of both spins, and are converged to about 5%, except beside narrow peaks and in dips. Those at the Fermi level are averaged over about 0.1 eV, so beside a steep edge they take in its tail.", "The rest of the states lies in shells that aren't named, such as most elements' outer s, or in no orbital, as between the atoms. Most metals' empty p shells aren't projected on, so their neighbours' counts and shares take in part of that weight.", "These states are calculated without spin–orbit coupling, which would split Ir 5d."], "structure": {"cell": {"a": 12.26}, "sites": [["Mg", "24e", 0.3001, 0, 0], ["Ir", "4a", 0, 0, 0], ["Ir", "24d", 0, 0.25, 0.25], ["Al", "32f", 0.1194, 0.1194, 0.1194], ["Al", "32f", 0.3321, 0.3321, 0.3321]], "relaxed_in": "r²SCAN", "starting_structure": "a guess, made by putting other elements into another crystal's structure, and relaxing or resizing it with learned potentials"}, "values": {"filled_shells": {"Ir 5d": {"electrons_per_atom": 8.3, "centre_eV": -3.48, "lower_mark_eV": -5.5, "upper_mark_eV": -1.6}, "Al 3p": {"electrons_per_atom": 2.4, "centre_eV": -4.28, "lower_mark_eV": -8.3, "upper_mark_eV": -0.8}}, "states_at_the_fermi_level_per_eV_per_atom": 0.4, "mean_states_per_eV_per_atom_in_ranges_from_the_fermi_level": {"−1.5 to 0 eV": 0.36, "−0.3 to 0 eV": 0.28, "0 to 0.3 eV": 0.35, "0 to 1.5 eV": 0.25}, "shares_at_the_fermi_level_percent": {"Al 3p": 53, "Ir 5d": 26, "the rest": 22}, "states_at_the_fermi_level_per_eV_per_atom_of_its_element": {"Ir 5d": 0.43, "Al 3p": 0.38}}, "ground_state": {"method": "r²SCAN", "program": "our DFT code", "energy_above_hull_meV_per_atom": 0, "magnetic_order": "none"}, "notes_on_the_results": {"notes": ["Within 1.5 eV of the Fermi level the density of states, per eV and atom and averaged over about 0.1 eV, is highest (0.50) at −1.45 eV. Within 1.5 eV of the Fermi level it is lowest (0.075) at +1.15 eV."]}, "run_times": {"this_property": ["Our DFT code, r²SCAN single point with density of states (29 atoms, 5×5×5 k-mesh, 10×10×10 k-mesh for the density of states): 24 s on 16 vCPUs (AMD EPYC)."]}}